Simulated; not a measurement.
{"formula": "LaY3Ag4", "space_group": "P4/mmm", "property": "plasma frequency and Fermi velocity", "method": {"name": "r²SCAN", "program": "The DFT code and BoltzTraP2 26.3.1", "known_error": "In our tests on 28 metals, its plasma frequencies missed the measured ones by 13% in the median and were mostly too high, most of all in the magnets Fe and FeSn, at 1.7 and 2.6 times the measured."}, "notes": ["BoltzTraP2 interpolated the bands from 275 irreducible k-points. The sums over the Fermi surface are at 300 K, without spin–orbit coupling. The plasma frequency is Drude's, unscreened. All electrons are taken to have one mean free path λ, which isn't calculated. Correlations that make electrons heavier are left out.", "These are the figures of the magnetic order that is given, and can change much with that order."], "caution": "The crystal's structure or ground state is in some doubt; see the notes after the results.", "values": {"plasma_frequency_eV": 4.61, "rms_fermi_velocity_1e5_m_per_s": 5.69, "resistivity_times_mean_free_path_1e-16_ohm_m2": 13.5, "lowest_plasma_frequency_eV": 4.01, "highest_plasma_frequency_eV": 4.88, "resistivity_times_mean_free_path_along_best_axis_1e-16_ohm_m2": 11.9, "resistivity_times_mean_free_path_along_worst_axis_1e-16_ohm_m2": 18.5, "spin_polarisation_of_current_percent": -2}, "structure": {"cell": {"a": 3.655, "c": 14.809}, "sites": [["La", "1a", 0, 0, 0], ["Y", "1b", 0, 0, 0.5], ["Y", "2g", 0, 0, 0.2571], ["Ag", "2h", 0.5, 0.5, 0.142], ["Ag", "2h", 0.5, 0.5, 0.3779]], "relaxed_in": "r²SCAN", "starting_structure": "a guess, made by putting other elements into another crystal's structure, and relaxing or resizing it with learned potentials"}, "ground_state": {"method": "r²SCAN", "program": "dft", "energy_above_hull_meV_per_atom": 4, "magnetic_order": "ferromagnetic", "kind_of_order_is_decided_in_this_method": false}, "notes_on_the_results": {"notes": ["The plasma frequency is 4.88 eV in the ab plane and 4.01 along c, with a root mean square of 4.61.", "The resistivity times λ is 11.9 × 10⁻¹⁶ Ω m² in the ab plane and 18.5 along c, with a harmonic mean of 13.5.", "The mean plasma frequency is 3.22 eV for the majority spin and 3.30 eV for the minority spin, which add in squares. In these sums the two spins have 0.32 and 0.30 states per eV and atom, with root-mean-square velocities of 5.50 and 5.88 × 10⁵ m/s. With one relaxation time, the current's spin polarisation is 2%, in favour of the minority spin.", "The remaining notes are on the crystal's structure and ground state.", "The magnetic order is undecided, since the lowest states are too close to rank with confidence. DFT often gives a metal weak moments that the real one lacks, so this one's may not be real."]}, "run_times": {"this_property": ["r²SCAN single point with band energies, 5 runs (8 atoms, 484 k-points, spin-polarised): from 16 s (bands at 56 k-points) to 30 s (bands at 320 k-points) on 16 vCPUs (AMD EPYC), summing to 1.9 min.", "BoltzTraP2, band interpolation and Boltzmann transport, 3 runs (8 atoms, 14 bands): from 7 s (275 irreducible k-points) to 10 s (110 irreducible k-points) on 4 vCPUs (AMD EPYC), summing to 26 s.", "Together these used 33 vCPU-minutes."]}}